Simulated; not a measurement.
{"formula": "Fr2Ga3", "space_group": "I4/mmm", "property": "effective masses", "method": {"name": "r²SCAN without spin–orbit coupling or phonons, as the bare bands' conductivity masses, averaged over each edge's carriers at 300 K", "program": "The DFT code and BoltzTraP2 26.3.1", "known_error": "Our tests don't cover masses that fail their checks, or that are from a gap under 0.1 eV."}, "notes": ["Carrier masses, by BoltzTraP2 on the DFT code's bands in r²SCAN without spin–orbit coupling, whose gap is 0.10 eV. They are averaged over the carriers in all of a band edge's valleys at 300 K, with one relaxation time. Below, k is in the reciprocal axes of the conventional cell. The figures in these notes are only a guide, and aren't given as values.", "The remaining notes are on the crystal's structure and ground state.", "Nearly all the compounds of Fr from which the hull is built are copies of like elements' compounds, so a missing competing phase is likelier than usual."], "caution": "Some of these results are doubtful; see the notes after them.", "structure": {"cell": {"a": 6.247, "c": 17.586}, "sites": [["Fr", "4d", 0, 0.5, 0.25], ["Fr", "4e", 0, 0, 0.3919], ["Ga", "4e", 0, 0, 0.1163], ["Ga", "8i", 0.2914, 0, 0]], "relaxed_in": "r²SCAN", "starting_structure": "a guess, made by putting other elements into another crystal's structure, with its cell estimated from like compounds, by learned potentials and a fit to DFT's volumes"}, "values": {"electron_mass_mₑ": null, "hole_mass_mₑ": null}, "ground_state": {"method": "r²SCAN", "program": "dft", "energy_above_hull_meV_per_atom": 10, "magnetic_order": "none"}, "notes_on_the_results": {"notes": ["Electrons, whose edge lies at Γ: 0.15 mₑ in the ab plane and 0.50 along c, with a harmonic mean of 0.20. Their density-of-states mass, with all bands and valleys, is 0.30 mₑ. At the edge's own wavevector, the next band lies 0.46 eV higher. Among the states within 0.1 eV of the edge, that vertical distance falls to about 0.30 eV.", "Holes, whose edge lies at the zone-boundary point k = (0.5, 0.5, 0.5): 0.48 mₑ in the ab plane and 10.0 along c, with a harmonic mean of 0.70. Their density-of-states mass, with all bands and valleys, is 1.82 mₑ. At the edge's own wavevector, the next band lies 0.63 eV lower. Among the states within 0.1 eV of the edge, that vertical distance falls to about 0.52 eV.", "With a gap under 0.1 eV the masses are unsure, since a slight error in the levels could close it, or change a light mass greatly.", "The remaining notes are on the crystal's structure and ground state.", "In r²SCAN, a gap as narrow as this crystal's is often half the real one, or less."]}, "run_times": {"this_property": ["r²SCAN single point with band energies (10 atoms, 75 k-points, bands at 20 k-points): 39 s on 4 vCPUs (Intel Xeon).", "r²SCAN single point with band energies, 5 runs (10 atoms, 75 k-points): from 27 s (bands at 103 k-points) to 79 s (bands at 320 k-points) on 16 vCPUs (Intel Xeon), summing to 4.7 min.", "BoltzTraP2, band interpolation and Boltzmann transport (10 atoms, 5 bands, 564 irreducible k-points): 8 s on 4 vCPUs (Intel Xeon).", "Together these used 78 vCPU-minutes."]}}